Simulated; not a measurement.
{"formula": "Ba11Ir4O24", "space_group": "I4_1/a", "property": "effective masses", "method": {"name": "r²SCAN without spin–orbit coupling or phonons, as the bare bands' conductivity masses, averaged over each edge's carriers at 300 K", "program": "The DFT code and BoltzTraP2 26.3.1", "known_error": "Our tests don't cover masses that fail their checks, or that are from a gap under 0.1 eV."}, "notes": ["Carrier masses, by BoltzTraP2 on the DFT code's bands in r²SCAN without spin–orbit coupling, whose gap is 0.06 eV. They are averaged over the carriers in all of a band edge's valleys at 300 K, with one relaxation time. Below, k is in the reciprocal axes of the conventional cell. The figures in these notes are only a guide, and aren't given as values.", "The remaining notes are on the crystal's structure and ground state.", "The magnetic orders were compared without spin–orbit coupling, which is strong on Ir, and can change which is lowest.", "r²SCAN can choose the wrong magnetic order, or give one to a crystal that really has none."], "caution": "Some of these results are doubtful; see the notes after them.", "values": {"electron_mass_mₑ": null, "hole_mass_mₑ": null}, "structure": {"origin_choice": 2, "cell": {"a": 12.267, "c": 16.74}, "sites": [["Ba", "4a", 0, 0.25, 0.125], ["Ba", "8e", 0, 0.25, 0.3606], ["Ba", "16f", 0.028, 0.0408, 0.7199], ["Ba", "16f", 0.2085, 0.014, 0.1353], ["Ir", "8c", 0, 0, 0], ["Ir", "8d", 0, 0, 0.5], ["O", "16f", 0.0112, 0.4875, 0.1148], ["O", "16f", 0.0732, 0.4261, 0.5835], ["O", "16f", 0.0957, 0.1183, 0.4819], ["O", "16f", 0.0988, 0.4347, 0.4243], ["O", "16f", 0.1127, 0.3872, 0.9881], ["O", "16f", 0.1112, 0.1113, 0.0025]], "relaxed_in": "r²SCAN", "starting_structure": "a guess, made by putting other elements into another crystal's structure, and relaxing or resizing it with learned potentials"}, "ground_state": {"method": "r²SCAN", "program": "dft", "energy_above_hull_meV_per_atom": 0, "magnetic_order": "antiferromagnetic", "kind_of_order_is_decided_in_this_method": false}, "notes_on_the_results": {"notes": ["Electrons, whose edge lies at a point near k = (0.15, 0.41, 0): 9.01 mₑ in the ab plane and 43.4 along c, with a harmonic mean of 12.2. Their band comes within 0.02 eV of that edge at a point near k = (0.12, 0.37, 0.01). Their density-of-states mass, with all bands and valleys, is 8.57 mₑ. At the edge's own wavevector, the next band of its spin lies 0.07 eV higher. Among the states within 0.1 eV of the edge, that vertical distance falls to zero.", "Holes, whose edge lies at the zone-boundary point k = (0, 0, 1): 7.39 mₑ in the ab plane and 21.4 along c, with a harmonic mean of 9.45. Their density-of-states mass, with all bands and valleys, is 6.95 mₑ. At the edge's own wavevector, the next band of its spin lies 0.09 eV lower. Among the states within 0.1 eV of the edge, that vertical distance falls to zero.", "With a gap under 0.1 eV the masses are unsure, since a slight error in the levels could close it, or change a light mass greatly.", "The remaining notes are on the crystal's structure and ground state.", "The magnetic order is undecided, since the lowest states are too close to rank with confidence.", "Without a U, the gap in r²SCAN of a compound with moments on an open d shell can be several times too narrow."]}, "run_times": {"this_property": ["r²SCAN single point with band energies, 8 runs (78 atoms, 4×4×4 k-mesh, spin-polarised): from 3.2 min (bands at 1 k-point) to 14 min (bands at 160 k-points) on 16 vCPUs (AMD EPYC), summing to 61 min.", "BoltzTraP2, band interpolation and Boltzmann transport (78 atoms, 26 bands, 180 irreducible k-points): 7 s on 4 vCPUs (AMD EPYC).", "Together these used 16 vCPU-hours."]}}